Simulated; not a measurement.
{"formula": "Y2TaIr3", "space_group": "P6_3/mmc", "property": "Bader charges", "method": {"name": "r²SCAN, with Bader's analysis of the density", "program": "our DFT code", "known_error": "In our tests on over 100 crystals, our DFT code's and VASP's mean charges of an element differed by 0.01 e in the median, and by about 0.3 e at most, in perchlorates, where our DFT code's match a calculation with all the electrons."}, "notes": ["A Bader charge is not an oxidation state: in a salt it's usually smaller, and in an alloy it also counts how the atoms share the space.", "Our own script averages the atoms' charges, and gives any maximum of the density on a bond between two like atoms of a non-metal or metalloid to those atoms.", "Electrons between the atoms, as in an electride, count as an atom's unless the density has a maximum there.", "The values leave out spin–orbit coupling."], "structure": {"cell": {"a": 5.612, "c": 8.235}, "sites": [["Y", "4f", "1/3", "2/3", 0.0627], ["Ta", "2a", 0, 0, 0], ["Ir", "6h", 0.8274, 0.6548, 0.25]], "relaxed_in": "r²SCAN", "starting_structure": "a guess, made by putting other elements into another crystal's structure, and relaxing or resizing it with learned potentials"}, "values": {"mean_charges_e": {"Y": 1.67, "Ta": 1.1, "Ir": -1.48}, "mean_basin_volumes_Å3": {"Y": 14.3, "Ta": 15.2, "Ir": 22.8}}, "ground_state": {"method": "r²SCAN", "program": "our DFT code", "energy_above_hull_meV_per_atom": 0, "magnetic_order": "none"}, "run_times": {"this_property": ["Our DFT code, r²SCAN single point with Bader charges (12 atoms, 486 k-points): 35 s on 4 vCPUs (AMD EPYC)."]}}